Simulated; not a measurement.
{"formula": "Ba3SiO", "space_group": "Imma", "property": "Bader charges", "method": {"name": "r²SCAN+rVV10, with Bader's analysis of the density", "program": "our DFT code", "known_error": "In our tests on over 100 crystals, our DFT code's and VASP's mean charges of an element differed by 0.01 e in the median, and by about 0.3 e at most, in perchlorates, where our DFT code's match a calculation with all the electrons."}, "notes": ["A Bader charge is not an oxidation state: in a salt it's usually smaller, and in an alloy it also counts how the atoms share the space.", "Our own script averages the atoms' charges, and gives any maximum of the density on a bond between two like atoms of a non-metal or metalloid to those atoms."], "caution": "The crystal's structure or ground state is in some doubt; see the notes after the results.", "values": {"mean_charges_e": {"Ba": 1.22, "Si": -2.16, "O": -1.48}, "mean_basin_volumes_Å3": {"Ba": 28.7, "Si": 49.6, "O": 16.0}}, "structure": {"cell": {"a": 7.521, "b": 10.699, "c": 7.541}, "sites": [["Ba", "4e", 0, 0.25, 0.0781], ["Ba", "8g", 0.25, 0.5404, 0.25], ["Si", "4e", 0, 0.25, 0.5104], ["O", "4a", 0, 0, 0]], "relaxed_in": "r²SCAN+rVV10", "starting_structure": "a guess, made by putting other elements into another crystal's structure, and relaxing or resizing it with learned potentials"}, "ground_state": {"method": "r²SCAN+rVV10", "program": "our DFT code", "energy_above_hull_meV_per_atom": 0, "magnetic_order": "none"}, "notes_on_the_results": {"notes": ["The remaining notes are on the crystal's structure and ground state.", "In r²SCAN+rVV10, a gap as narrow as this crystal's is often half the real one, or less."]}, "run_times": {"this_property": ["Our DFT code, r²SCAN+rVV10 single point with Bader charges (10 atoms, 5×5×5 k-mesh): 38 s on 4 vCPUs (Intel Xeon)."]}}